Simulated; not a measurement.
{"material": "amorphous Mg₆₄Si₃₆ oxide", "family": "silicate, aluminate and oxynitride glasses", "design": {"Al": 0, "Mg": 64, "Sr": 0, "La": 0, "Y": 0, "Sc": 0, "Ta": 0, "Ti": 0, "nitrogen": 0}, "nominal_atomic_percent": {"Mg": 27.12, "Si": 15.25, "O": 57.63}, "method": "One small cell of this glass, which a learned potential quenched from the melt. r²SCAN in the DFT code relaxed the atoms without spin, in a cell whose volume the potential had set, and HSE06 was run on the result. A gap lies between a cell's highest filled and lowest empty levels at Γ, so tail and defect states count. The formation energy is from the elements' crystals and O₂ and N₂ molecules, with no correction. The quench is many orders of magnitude faster than any real melt's, and the glass has no hydrogen or pores, so a deposited film may be denser or lighter. This composition may crystallise or unmix when it is really melted.", "check_against_measurements": "None of these values has been checked against measurements.", "atoms_in_the_cell": {"Mg": 21, "O": 45, "Si": 12}, "shows_crystalline_order": false, "formation_energy_ev_per_atom": -2.895, "r2scan_gap_ev": 3.811, "hse06_gap_ev": 4.868, "relaxation": {"converged": true, "steps": 6, "energy_change_ev": -0.087, "largest_force_left_ev_per_angstrom": 0.022}, "structure_from_the_learned_potential": {"cubic_cell_side_angstrom": 9.809, "positions_angstrom": {"Mg": [[9.252, 4.499, 9.628], [5.876, 6.53, 7.52], [4.131, 7.216, 0.236], [0.965, 8.989, 5.25], [6.857, 1.99, 0.572], [3.531, 0.077, 0.899], [1.038, 2.916, 5.188], [3.027, 1.216, 6.564], [5.477, 2.741, 5.243], [4.911, 8.443, 5.042], [2.079, 4.674, 2.282], [6.241, 0.142, 7.233], [7.813, 6.955, 9.611], [5.414, 4.87, 0.829], [7.884, 9.321, 2.932], [7.937, 4.445, 7.0], [7.864, 3.616, 3.147], [7.546, 7.205, 5.033], [2.988, 5.256, 6.439], [0.369, 2.03, 1.265], [0.215, 7.19, 7.767]], "O": [[4.191, 9.465, 6.631], [9.802, 7.19, 5.582], [5.989, 9.448, 3.588], [3.555, 8.787, 9.067], [1.197, 4.81, 5.695], [9.311, 0.933, 6.731], [5.893, 6.526, 9.6], [3.465, 4.185, 8.176], [1.897, 3.073, 3.325], [9.023, 8.407, 9.098], [5.223, 0.999, 1.389], [8.453, 3.183, 1.265], [8.877, 9.756, 4.507], [0.227, 5.411, 3.381], [9.031, 3.237, 8.044], [3.316, 5.967, 3.255], [8.966, 2.636, 4.672], [3.706, 8.179, 1.857], [9.084, 6.08, 1.02], [1.585, 2.352, 7.178], [8.554, 0.362, 1.332], [5.578, 3.273, 9.519], [3.387, 5.388, 0.665], [0.194, 1.102, 9.216], [1.855, 1.036, 4.831], [2.799, 8.281, 4.389], [4.309, 4.392, 5.021], [5.595, 6.708, 4.487], [4.089, 1.506, 3.778], [3.876, 6.898, 7.183], [6.565, 8.105, 6.52], [8.24, 5.2, 5.195], [1.721, 8.631, 7.118], [5.971, 4.49, 7.203], [8.435, 5.889, 8.149], [1.253, 7.399, 2.326], [5.751, 4.791, 2.717], [6.903, 1.426, 5.873], [8.386, 7.466, 3.119], [6.471, 2.256, 3.375], [7.29, 0.66, 8.895], [1.407, 3.819, 0.418], [1.531, 5.855, 8.494], [4.674, 2.211, 7.08], [2.069, 0.919, 1.97]], "Si": [[8.428, 1.248, 5.357], [8.674, 0.087, 9.534], [3.272, 8.394, 7.507], [4.829, 5.441, 3.884], [2.388, 4.787, 9.306], [2.774, 7.539, 2.982], [0.001, 5.657, 5.038], [0.164, 1.971, 7.798], [5.48, 1.049, 2.982], [2.474, 1.557, 3.406], [9.574, 6.685, 2.401], [4.983, 3.482, 8.031]]}}, "structure_relaxed_by_dft": {"cubic_cell_side_angstrom": 9.809, "positions_angstrom": {"Mg": [[9.278, 4.47, 9.612], [5.864, 6.544, 7.509], [4.123, 7.232, 0.215], [0.962, 8.996, 5.266], [6.881, 1.997, 0.559], [3.544, 0.079, 0.929], [1.072, 2.936, 5.215], [3.069, 1.252, 6.54], [5.522, 2.784, 5.252], [4.882, 8.463, 5.009], [2.062, 4.669, 2.267], [6.287, 0.132, 7.205], [7.815, 6.914, 9.609], [5.377, 4.894, 0.82], [7.891, 9.299, 2.926], [7.963, 4.424, 7.007], [7.996, 3.547, 3.172], [7.475, 7.162, 4.991], [2.906, 5.305, 6.537], [0.357, 1.958, 1.247], [0.211, 7.174, 7.765]], "O": [[4.183, 9.467, 6.62], [9.775, 7.192, 5.555], [6.006, 9.479, 3.595], [3.555, 8.835, 9.066], [1.154, 4.82, 5.715], [9.367, 0.9, 6.707], [5.89, 6.533, 9.582], [3.508, 4.19, 8.193], [1.943, 3.107, 3.366], [8.987, 8.383, 9.067], [5.244, 1.016, 1.402], [8.497, 3.156, 1.273], [8.906, 9.765, 4.471], [0.2, 5.394, 3.367], [9.044, 3.197, 8.041], [3.197, 5.984, 3.298], [9.025, 2.616, 4.67], [3.679, 8.161, 1.859], [9.131, 6.069, 1.0], [1.62, 2.351, 7.21], [8.554, 0.341, 1.318], [5.632, 3.303, 9.503], [3.36, 5.413, 0.66], [0.201, 1.067, 9.209], [1.876, 1.072, 4.854], [2.786, 8.342, 4.379], [4.244, 4.389, 5.065], [5.511, 6.692, 4.499], [4.119, 1.519, 3.803], [3.884, 6.917, 7.24], [6.569, 8.1, 6.491], [8.22, 5.19, 5.185], [1.712, 8.587, 7.125], [5.995, 4.498, 7.175], [8.465, 5.849, 8.165], [1.18, 7.479, 2.376], [5.562, 4.771, 2.705], [6.955, 1.446, 5.873], [8.306, 7.424, 3.089], [6.508, 2.29, 3.379], [7.295, 0.659, 8.886], [1.412, 3.813, 0.407], [1.557, 5.797, 8.415], [4.72, 2.215, 7.081], [2.096, 0.949, 1.998]], "Si": [[8.471, 1.237, 5.352], [8.667, 0.06, 9.52], [3.269, 8.412, 7.512], [4.715, 5.434, 3.901], [2.396, 4.775, 9.301], [2.717, 7.566, 2.992], [9.785, 5.663, 5.03], [0.186, 1.935, 7.796], [5.508, 1.086, 2.993], [2.503, 1.589, 3.432], [9.547, 6.682, 2.402], [5.023, 3.497, 8.019]]}}, "run_times": ["a learned potential's quench at 7 K/ps in LAMMPS, 4 melts to a run, 4 runs (399 to 401 atoms): 5,017 to 5,104 s each on 4 vCPUs (AMD EPYC).", "a learned potential's quench of 6 small cells in LAMMPS (80 atoms): 193 s on 4 vCPUs (AMD EPYC).", "r²SCAN relaxation, 6 runs (78 to 80 atoms): 12 to 76 s each on 16 vCPUs (AMD EPYC, Intel Xeon).", "r²SCAN single point, 6 runs (78 to 80 atoms): 5 to 23 s each on 16 vCPUs (AMD EPYC, Intel Xeon).", "HSE06 single point, 6 runs (78 to 80 atoms): 12 to 49 s each on 16 vCPUs (AMD EPYC, Intel Xeon)."]}